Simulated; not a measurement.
{"property": "segregation of a dopant, solute or vacancy to a planar fault", "host": "Ge", "host_structure": "diamond-cubic", "fault": "coherent twin boundary on (1 1 1)", "guest": "Sn on a site of Ge, neutral", "series": ["Guests on sites of Ge at the coherent twin boundary on (1 1 1) in diamond-cubic Ge"], "definition": "A segregation energy is that of the cell with the guest at a site, less that with it at the reference, 7.8 Å from the fault's middle. A negative one means that the fault binds the guest. The record is for this charge alone, which needn't be the stable one.", "method": "r²SCAN in VASP 6.6.1, with plane waves and PAW, in a fixed periodic cell of 240 sites, in which the faults lie 16 Å apart and the guest 13.9 Å from its images. The learned potential PET-MAD, which knows no charge, relaxed 20 starts, with the guest or its neighbours pushed off each site. r²SCAN relaxed every atom, from each ideal site, shaken and without symmetry. It took the PAW files Ge and Sn_d, and our own optimiser moved the atoms. Any Bader charges are critic2's, on VASP's grid, and any moments are within the PAW spheres. The plane waves had a cutoff of 350 eV, with Gaussian smearing of 0.01 eV, and energies are taken to zero width. The k-mesh was 2×2×1, shifted off Γ. Each final structure was run with and without spin, unless it had closed shells and a gap of over 0.4 eV, and the lower state kept. HSE06 and PBEsol repeated the main sites as single points on r²SCAN's structures, at 350 and 350 eV. The structures were scaled by 1.004 for PBEsol, which brings the pure host to that functional's own volume. HSE06 began from r²SCAN's spin, at the one k-point (¼, ¼, ¼) and with a coarser grid for the orbitals, and its energies add r²SCAN's change from those to its own mesh and grid. There is no spin–orbit coupling, and no vibration or temperature. Neighbours are listed out to 3.00 Å, or to 1.22 times the nearest one's distance if that is more. The clean fault's and the perfect crystal's values are from smaller cells, with their own meshes and cutoffs.", "known_errors": "No segregation energy has been checked against a measurement. Wider or longer cells moved ten guests' energies by 0.003 eV (3%) on average, and at most by 0.019. A search with about three times the starts, and harder shakes, changed one of 32 cases drawn at random by over 0.01 eV: an interstitial H, by 0.08. None of those guests had a lone pair. Any checks and tests that are quoted were made in another program, our DFT code, on like cells. On 33 cases in semiconductors, the two programs' segregation energies differed on average by 0.005 eV (2%) in r²SCAN and 0.004 (2%) in HSE06, and at most by 0.04 of 1.5 eV.", "segregation_energy_on_the_site_nearest_the_fault's_middle_eV": {"r2SCAN": -0.032, "HSE06": -0.029, "PBEsol": -0.027}, "agreement": "The methods agree on the sign. They span 0.005, or 17% of their mean size.", "sites": [{"height_ang": -1.24, "segregation_energy_eV": {"r2SCAN": -0.032, "HSE06": -0.029, "PBEsol": -0.027}, "r2SCAN": {"without_the_guest": {"stacking": "hexagonal", "neighbours_ang": "3 Ge at 2.460, 1 Ge at 2.479"}, "neighbours_ang": "3 Ge at 2.593, 1 Ge at 2.610", "move_off_the_site_ang": 0.01, "bader_charge_e": 0.3, "gap_on_a_mesh_that_misses_the_band_edges_eV": 0.92}}, {"height_ang": -2.06, "segregation_energy_eV": {"r2SCAN": -0.013, "HSE06": -0.012, "PBEsol": -0.012}, "r2SCAN": {"without_the_guest": {"stacking": "cubic", "neighbours_ang": "4 Ge at 2.459"}, "neighbours_ang": "4 Ge at 2.593", "move_off_the_site_ang": 0.0, "bader_charge_e": 0.3, "gap_on_a_mesh_that_misses_the_band_edges_eV": 0.91}}, {"height_ang": -4.52, "segregation_energy_eV": {"r2SCAN": 0.0}, "r2SCAN": {"without_the_guest": {"stacking": "cubic", "neighbours_ang": "4 Ge at 2.458"}, "neighbours_ang": "4 Ge at 2.590", "move_off_the_site_ang": 0.0, "bader_charge_e": 0.3, "gap_on_a_mesh_that_misses_the_band_edges_eV": 0.92}}, {"height_ang": -5.33, "segregation_energy_eV": {"r2SCAN": 0.001}, "r2SCAN": {"without_the_guest": {"stacking": "cubic", "neighbours_ang": "4 Ge at 2.459"}, "neighbours_ang": "4 Ge at 2.590", "move_off_the_site_ang": 0.0, "bader_charge_e": 0.3, "gap_on_a_mesh_that_misses_the_band_edges_eV": 0.92}}, {"height_ang": -7.79, "role": "the reference", "stands_at_eV": 0.0, "r2SCAN": {"without_the_guest": {"stacking": "cubic", "neighbours_ang": "4 Ge at 2.459"}, "neighbours_ang": "4 Ge at 2.591", "move_off_the_site_ang": 0.0, "bader_charge_e": 0.3, "gap_on_a_mesh_that_misses_the_band_edges_eV": 0.92}}], "change_in_the_fault's_energy_for_each_percent_of_those_sites_mJ_per_m2": {"about": "It's an estimate for dilute guests spread at random, with no segregation. One part sums the energies on the 6 atomic planes of Ge nearest the fault, and is uncertain by about 0.3, from the reference alone. The other is from the clean fault's energies in our DFT code under biaxial strains of ±2%, as each per cent changes the lattice by +0.158%, taken as alike along all axes.", "r2SCAN": -0.2, "its_parts": {"from_the_sites": -1.0, "from_the_lattice": 0.8}}, "relaxation_volume_at_the_reference_from_the_cell's_pressure_r2SCAN_ang3": 10.8, "clean_fault_r2SCAN": {"energy_mJ_per_m2": 33.8, "expansion_along_the_normal_ang": 0.009, "volume_for_each_site_ang3": 22.92}, "perfect_crystal_r2SCAN": {"space_group": "Fd-3m (227)", "unstrained_cell_to_which_the_indices_refer": {"a_ang": 5.68, "b_ang": 5.68, "c_ang": 5.68, "alpha": 90.0, "beta": 90.0, "gamma": 90.0}, "bulk_modulus_at_fixed_shape_and_sites_GPa": 73, "unstrained_gap_on_its_own_denser_mesh_eV": 0.37}, "structures_r2SCAN": {"about": "The atoms are those nearest the guest, in Å from it, with z along the fault's normal.", "cell_ang": [[12.049, -6.957, 0.0], [0.0, 13.913, 0.0], [0.0, 0.0, 32.812]], "at_a_height_of_-1.24_ang": ["Sn 0.000 0.000 0.000", "Ge 2.114 1.221 -0.872", "Ge -2.115 1.221 -0.873", "Ge 0.000 -2.443 -0.872", "Ge 0.000 0.000 2.610", "Ge -2.020 -3.513 -0.009", "Ge 2.022 -3.512 -0.009", "Ge -4.052 0.006 -0.009", "Ge -2.030 3.507 -0.009", "Ge 2.032 3.507 -0.009", "Ge 4.053 0.006 -0.009", "Ge -2.027 1.172 -3.314", "Ge 0.002 -2.342 -3.314", "Ge 2.031 1.172 -3.314", "Ge 2.024 1.169 3.330", "Ge 0.000 -2.338 3.330", "Ge -2.025 1.169 3.330"], "at_the_reference": ["Sn 0.000 0.000 0.000", "Ge 2.114 1.220 -0.865", "Ge 0.000 -2.442 -0.865", "Ge -2.115 1.221 -0.865", "Ge -0.001 0.000 2.592", "Ge -2.022 -3.511 -0.003", "Ge 2.023 -3.510 -0.003", "Ge -4.051 0.004 -0.003", "Ge -2.029 3.507 -0.003", "Ge 2.030 3.507 -0.003", "Ge 4.052 0.004 -0.003", "Ge -2.025 -1.168 3.310", "Ge 2.025 -1.168 3.310", "Ge 0.000 2.339 3.310", "Ge -2.029 1.171 -3.309", "Ge 2.030 1.171 -3.309", "Ge 0.001 -2.344 -3.309"]}, "run_times": ["r²SCAN relaxation of the perfect crystal, in VASP (2 atoms): 169 s on 16 vCPUs (AMD EPYC).", "r²SCAN relaxation of a fault, with single points of it and of the perfect crystal, in VASP (20 atoms): 282 s on 32 vCPUs (AMD EPYC).", "a search of a guest's sites and forms on the learned potential PET-MAD (240 atoms): 99 s on 16 vCPUs (AMD EPYC).", "r²SCAN runs of the wide cell without a guest, in VASP, 2 runs (240 atoms): 817 to 3,998 s each on 32 vCPUs (AMD EPYC).", "r²SCAN relaxation and single point of a guest at one site, in VASP, 5 runs (240 atoms): 1,846 to 3,270 s each on 32 vCPUs (AMD EPYC).", "HSE06 single points on r²SCAN's structures, in VASP, 3 runs (240 atoms): 4,314 to 5,279 s each on 32 vCPUs (AMD EPYC).", "PBEsol search for the perfect crystal's volume, in VASP (2 atoms): 15 s on 16 vCPUs (AMD EPYC).", "PBEsol single points on r²SCAN's structures, in VASP, 3 runs (240 atoms): 367 to 404 s each on 32 vCPUs (AMD EPYC, Intel Xeon)."]}